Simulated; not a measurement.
{"material": "P6/mmm YSi₂(11-20) on I4₁/a SrMoO₄(112)", "family": "metals on semiconductors and insulators", "design": {"substrate": "SrMoO4", "film": "YSi2 P6/mmm", "fit": 1}, "method": "One abrupt interface between two stoichiometric slabs in vacuum, at 0 K, with the film strained to the substrate. Indices are on the axes of each space group's standard setting. Each crystal was relaxed beforehand in r²SCAN+rVV10 in VASP. The learned potential PET-MAD ranked its faces and endings, and with D3 chose the arrangement, and but for magnetic metals and some other magnets set the film's thinning and inner displacements and each slab's far face, which DFT holds as they are. r²SCAN+rVV10 in our DFT code (PAW, 480 eV, dipole correction) relaxed up to 6 Å on each side of the interface, and the same atoms of each slab alone, for up to three pairs of endings. The values are those of the pair with the highest work of separation less the cost of its two cuts, which is the potential's less what the bare slabs gain in DFT. Band edges are those of the unstrained bulk crystals in HSE06, plus any spin–orbit shift from r²SCAN in VASP, lined up by the atoms' potentials in each slab's middle, and followed to the interface along any field there.", "check_against_measurements": {"summary": "The barriers were compared with published measurements on 249 pairs, whatever face was measured and with a pair's two barriers related by its measured gap, and were 0.45 eV off for electrons and 0.53 for holes (root mean square), with the largest misses on wide gaps. Their differences between two substrates under one metal beat predicting none, though for electrons only narrowly without the gaps of over 5 eV, but those between two metals on one substrate didn't: they were 0.44 eV off against 0.38, though 70% of those measured at 0.2 eV or more had the right sign. The works were compared with those of 62 pairs, mostly from liquid drops on ceramics or glass and then raised by 28% (the median by which the solid metals' calculated surface energies exceed their liquids' measured surface tensions), and were 0.76 J/m² too high on average, most of all on nitrides, SiC and diamond, and their differences were worse than predicting none (1.04 against 0.54 J/m²). The dipole is unchecked. Where two metals' barriers were calculated to differ by 0.65 eV or more, the measured difference was typically a third of that, so a ranking of metals is the calculation's, and may not hold in real contacts. The 25 electron barriers that were calculated at 0.6 eV or less, with 1.5 eV or more for holes, were 0.5 eV too low on average. About a fifth of the library was added after this comparison: most of its magnets, ordered alloys and semimetals, every crystal of over 24 atoms, and those with Pr, Nd or a noble gas. Eleven electron barriers with those metals, seven of them Cr's, were then 0.77 eV off, or 0.43 without Cr on BN, which was 2.2 eV too low. Three more were stopped unfinished.", "properties": {"electron barrier": {"bar": "missed, with an error in a change of substrate of 0.63 eV, against a bar of 0.40 and 1.31 for predicting no change", "least_change_taken_as_resolved": "0.65 eV"}, "hole barrier": {"bar": "missed, with an error in a change of substrate of 0.80 eV, against a bar of 0.40 and 1.71 for predicting no change", "least_change_taken_as_resolved": "0.8 eV"}}, "failed": {"a barrier's change between two metals on one substrate": "an error of 0.44 eV, against a bar of 0.40 and 0.38 for predicting no change", "work of separation": "an error in a change of 1.04 J/m², against a bar of 0.45 and 0.54 for predicting no change"}}, "known_limit": "Against measurements of liquid metals on crystals with a gap, this method's works of separation did worse than predicting no change. They are those of ideal, clean faces, and can be many times the measured ones, above all on diamond, SiC and nitrides. Our DFT code often warns that a k-mesh, which is shifted off Γ, lacks the crystal's symmetry. For 107 bulk crystals with that warning, the HSE06 gaps were within 0.1 eV of VASP's. Its effect on the slabs is untested.", "warnings": ["Nothing tests how far the two crystals would react in time, or whether this interface could be grown. Other faces, endings or oxygen contents can give very different values."], "caution": "Some of these results are doubtful; see the notes after them.", "substrate": {"formula": "SrMoO4", "space_group": "I4_1/a", "lattice_lengths_A": [5.392, 5.392, 11.893], "face": "(112)", "cells_in_the_ending": 1, "outer_planes_before_relaxing": "O, O₂ at 1.0 Å, Sr₂Mo₂O at 1.7 Å, O at 2.0 Å (the cut goes through a plane of O₂, and leaves it partly filled, with O)", "on_the_relaxed_bare_face": "each element's outermost atom lies at a depth of 0.0 Å for O, 1.7 Å for Mo and 1.7 Å for Sr", "hse06_gap_eV": 5.18, "r2scan_rvv10_gap_without_spin_orbit_coupling_eV": 4.1, "spin_orbit_coupling_included": true, "bare_ionisation_energy_eV": 8.28, "bare_electron_affinity_eV": 3.1}, "film": {"formula": "YSi2", "space_group": "P6/mmm", "lattice_lengths_A": [4.067, 4.067, 3.975], "face": "(11-20)", "cells_in_the_ending": 1, "outer_planes_before_relaxing": "YSi₂, YSi₂ at 2.0 Å", "on_the_relaxed_bare_face": "each element's outermost atom lies at a depth of 0.0 Å for Si and 0.2 Å for Y", "note": "The lattice lengths are the unstrained crystal's, and the bare levels the strained film's.", "bare_work_function_eV": 3.68}, "fit": "2 cells of YSi₂(11-20) on 1 of SrMoO₄(112), with [1-100] along [11-1], in 53.9 Å² and 108 atoms; the film is strained by +0.3% and −4.1% in the plane and +1.4% along its normal", "values": {"electron_barrier_eV": 0.4, "hole_barrier_eV": 4.78, "work_of_separation_J_per_m2": 0.67, "shortest_distance_across_A": 2.38, "interface_dipole_eV": 0.18}, "standard_errors": {"electron_barrier_eV": 0.2, "hole_barrier_eV": 0.2, "interface_dipole_eV": 0.2}, "definitions": {"electron_barrier_eV": "The substrate's conduction edge less the Fermi level.", "hole_barrier_eV": "The Fermi level less the substrate's valence edge.", "work_of_separation_J_per_m2": "The energy to part the interface into two relaxed slabs, with the film still strained.", "shortest_distance_across_A": "The shortest distance between an atom of the substrate and one of the film.", "interface_dipole_eV": "How far joining raises the film's levels against the substrate's, from where a common vacuum level puts them.", "standard_errors": "Rough allowances for tied endings, a field in a slab, charge in r²SCAN's bands or a semimetal's gap on the k-mesh. They aren't statistical, and leave out the method's own error."}, "search": ["the learned potential PET-MAD, with D3's dispersion, relaxed 32 placings, and has a work of separation of 0.93 J/m² for this one", "SrMoO₄ ends, before relaxing and in one cell of its face, in O, O₂ at 1.0 Å, Sr₂Mo₂O at 1.7 Å, O at 2.0 Å (the cut goes through a plane of O₂, and leaves it partly filled, with O)", "YSi₂ ends, before relaxing and in one cell of its face, in YSi₂, YSi₂ at 2.0 Å"], "other_endings": [], "bonding": "shortest distance across 2.38 Å (Y–O, the film's atom first); contacts within 1.17 times their covalent radii and 0.7 Å of both atoms' shortest: Y–O 5.6 per nm² at 2.38–2.55 Å, Si–Sr 1.9 per nm² at 3.33 Å", "structure": {"cell_A": [[7.064, 0.0, 0.0], [0.0, 7.625, 0.0], [0.0, 0.0, 44.8]], "symbols": "O O O O Sr Sr Mo Mo O O O O O O O O Sr Sr Mo Mo O O O O O O O O Sr Sr Mo Mo O O O O O O O O Sr Sr Mo Mo O O O O O O O O Sr Sr Mo Mo O O O O O O O O Sr Sr Mo Mo O O O O Y Si Si Y Si Si Y Si Si Y Si Si Y Si Si Y Si Si Y Si Si Y Si Si Y Si Si Y Si Si Y Si Si Y Si Si", "substrate_atoms": 72, "positions_from_the_learned_potential_A": [[0.52, 5.96, 6.86], [4.36, 6.23, 7.7], [2.21, 0.47, 7.92], [4.84, 1.51, 8.16], [0.23, 1.75, 8.66], [3.95, 3.9, 8.61], [0.32, 5.65, 8.52], [3.81, 0.07, 8.5], [6.39, 4.14, 8.64], [1.91, 5.22, 9.21], [6.71, 7.09, 9.35], [2.4, 2.35, 10.0], [3.79, 7.34, 10.26], [6.49, 2.35, 10.93], [4.32, 4.21, 11.07], [6.93, 5.22, 11.52], [2.37, 5.75, 11.72], [5.88, 7.59, 11.74], [2.37, 1.93, 11.73], [5.9, 3.8, 11.76], [1.34, 0.49, 11.93], [3.97, 1.57, 12.42], [1.73, 3.34, 12.58], [4.47, 6.08, 13.22], [5.85, 3.45, 13.49], [1.52, 6.19, 14.13], [6.35, 0.36, 14.28], [1.91, 1.44, 14.74], [4.42, 1.91, 14.96], [0.89, 3.81, 14.96], [4.42, 5.72, 14.96], [0.89, 0.0, 14.96], [3.4, 4.28, 15.19], [6.02, 5.36, 15.64], [3.79, 7.16, 15.79], [6.53, 2.27, 16.43], [0.84, 7.26, 16.7], [3.58, 2.37, 17.34], [1.35, 4.17, 17.49], [3.97, 5.25, 17.95], [6.48, 5.72, 18.17], [2.95, 0.0, 18.17], [6.48, 1.91, 18.17], [2.95, 3.81, 18.17], [5.46, 0.47, 18.4], [1.02, 1.55, 18.85], [5.85, 3.34, 19.0], [1.52, 6.08, 19.64], [2.9, 3.45, 19.91], [5.66, 6.21, 20.6], [3.42, 0.38, 20.73], [6.01, 1.47, 21.27], [1.46, 1.95, 21.3], [5.0, 3.82, 21.32], [1.48, 5.74, 21.37], [5.01, 0.01, 21.41], [0.45, 4.32, 21.66], [3.09, 5.35, 22.04], [0.92, 7.22, 22.19], [3.44, 2.2, 22.98], [4.96, 7.26, 23.17], [0.72, 2.43, 23.79], [5.53, 4.32, 23.95], [1.08, 5.39, 24.27], [3.53, 5.71, 24.46], [0.04, 0.13, 24.45], [3.51, 1.92, 24.72], [0.1, 3.93, 24.52], [2.57, 0.42, 25.25], [5.21, 1.72, 25.04], [2.86, 3.44, 25.45], [0.17, 3.73, 26.28], [5.52, 7.56, 37.71], [3.2, 1.84, 37.94], [0.77, 1.84, 37.94], [1.99, 7.56, 35.84], [6.73, 1.84, 35.85], [4.31, 1.85, 35.85], [5.52, 7.56, 33.81], [3.16, 1.84, 33.81], [0.82, 1.85, 33.81], [2.0, 7.55, 31.75], [6.73, 1.84, 31.77], [4.36, 1.88, 31.82], [5.44, 7.56, 29.96], [3.22, 1.88, 29.76], [0.84, 1.84, 29.68], [2.3, 7.62, 27.66], [6.74, 1.27, 27.72], [4.45, 1.9, 27.79], [5.52, 3.75, 37.71], [3.2, 5.65, 37.94], [0.77, 5.65, 37.94], [1.99, 3.75, 35.84], [6.73, 5.66, 35.85], [4.31, 5.66, 35.85], [5.52, 3.75, 33.81], [3.16, 5.66, 33.81], [0.82, 5.66, 33.81], [1.97, 3.76, 31.74], [6.74, 5.66, 31.74], [4.36, 5.62, 31.79], [5.58, 3.76, 29.79], [3.2, 5.64, 29.7], [0.82, 5.7, 29.58], [2.06, 3.72, 27.62], [6.7, 6.38, 27.59], [4.45, 5.63, 27.69]], "relaxed_positions_A": [[0.52, 5.96, 6.86], [4.36, 6.23, 7.7], [2.21, 0.47, 7.92], [4.84, 1.51, 8.16], [0.23, 1.75, 8.66], [3.95, 3.9, 8.61], [0.32, 5.65, 8.52], [3.81, 0.07, 8.5], [6.39, 4.14, 8.64], [1.91, 5.22, 9.21], [6.71, 7.09, 9.35], [2.4, 2.35, 10.0], [3.79, 7.34, 10.26], [6.49, 2.35, 10.93], [4.32, 4.21, 11.07], [6.93, 5.22, 11.52], [2.37, 5.75, 11.72], [5.88, 7.59, 11.74], [2.37, 1.93, 11.73], [5.9, 3.8, 11.76], [1.34, 0.49, 11.93], [3.97, 1.57, 12.42], [1.73, 3.34, 12.58], [4.47, 6.08, 13.22], [5.85, 3.45, 13.49], [1.52, 6.19, 14.13], [6.35, 0.36, 14.28], [1.91, 1.44, 14.74], [4.42, 1.91, 14.96], [0.89, 3.81, 14.96], [4.42, 5.72, 14.96], [0.89, 0.0, 14.96], [3.4, 4.28, 15.19], [6.02, 5.36, 15.64], [3.79, 7.16, 15.79], [6.53, 2.27, 16.43], [0.84, 7.26, 16.7], [3.58, 2.37, 17.34], [1.35, 4.17, 17.49], [3.97, 5.25, 17.95], [6.48, 5.72, 18.17], [2.95, 0.0, 18.17], [6.48, 1.91, 18.17], [2.95, 3.81, 18.17], [5.46, 0.47, 18.4], [1.02, 1.55, 18.85], [5.85, 3.34, 19.0], [1.52, 6.08, 19.64], [2.9, 3.45, 19.91], [5.65, 6.19, 20.54], [3.42, 0.38, 20.7], [6.01, 1.45, 21.17], [1.47, 1.93, 21.34], [4.98, 3.8, 21.38], [1.46, 5.75, 21.38], [5.01, -0.0, 21.38], [0.44, 4.31, 21.62], [3.09, 5.39, 22.0], [0.87, 7.24, 22.15], [3.45, 2.21, 22.97], [4.98, 7.25, 23.12], [0.71, 2.37, 23.68], [5.52, 4.34, 23.83], [1.13, 5.42, 24.09], [3.54, 5.72, 24.49], [0.05, 0.13, 24.51], [3.5, 1.92, 24.72], [0.13, 3.94, 24.33], [2.54, 0.43, 25.25], [5.19, 1.65, 25.02], [2.89, 3.46, 25.43], [0.21, 3.77, 26.05], [5.61, 7.63, 37.71], [3.3, 1.91, 37.94], [0.87, 1.9, 37.94], [2.08, 7.63, 35.84], [6.83, 1.91, 35.85], [4.4, 1.91, 35.85], [5.62, 7.63, 33.81], [3.25, 1.91, 33.81], [0.91, 1.91, 33.81], [2.07, 7.63, 31.84], [6.79, 1.92, 31.81], [4.44, 1.93, 31.82], [5.56, 7.62, 29.91], [3.25, 1.94, 29.79], [0.9, 1.91, 29.76], [2.21, 7.67, 27.74], [6.81, 1.66, 27.76], [4.46, 1.94, 27.81], [5.61, 3.82, 37.71], [3.3, 5.72, 37.94], [0.87, 5.72, 37.94], [2.08, 3.81, 35.84], [6.83, 5.72, 35.85], [4.4, 5.72, 35.85], [5.62, 3.82, 33.81], [3.25, 5.72, 33.81], [0.91, 5.72, 33.81], [2.09, 3.82, 31.76], [6.79, 5.73, 31.8], [4.44, 5.7, 31.8], [5.64, 3.83, 29.78], [3.25, 5.7, 29.72], [0.9, 5.73, 29.72], [2.01, 3.78, 27.62], [6.82, 6.0, 27.7], [4.46, 5.69, 27.7]], "largest_force_eV_per_A": 0.063}, "notes_on_the_results": {"warnings": ["SrMoO₄'s bare levels, and so the dipole, are those of its partly filled plane, and may be far from a real surface's. So may the line-up, where the crystals hardly bond.", "The Fermi level has reached r²SCAN's own conduction band, whose carriers hold it back, so the barriers are less sure. The edges are read just behind the relaxed atoms."]}, "run_times": ["structure search with the learned potential PET-MAD and D3 (108 atoms): 338 s on 16 vCPUs (AMD EPYC).", "r²SCAN+rVV10 potentials and edges of a bulk crystal in our DFT code (12 atoms): 10 s on 16 vCPUs (Intel Xeon).", "HSE06 band edges of a bulk crystal in our DFT code (12 atoms): 11 s on 16 vCPUs (AMD EPYC).", "r²SCAN+rVV10 relaxation of a slab in our DFT code, 3 runs (36 to 108 atoms): 28 to 172 s each on 16 vCPUs (AMD EPYC, Intel Xeon).", "r²SCAN+rVV10 single point of a slab in our DFT code, 3 runs (36 to 108 atoms): 19 to 139 s each on 16 vCPUs (AMD EPYC)."]}